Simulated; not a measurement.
{"material": "I4/mmm Ca₄P₂O(001) on Pnma Cd₂GeAs₄(001)", "family": "junctions of semiconductors and insulators", "design": {"substrate": "Cd2GeAs4", "film": "Ca4P2O", "fit": 1}, "method": "One abrupt interface between two stoichiometric slabs in vacuum, at 0 K, with the film strained to the substrate. Indices are on the axes of each space group's standard setting. Each crystal was relaxed beforehand in r²SCAN+rVV10 in VASP. The learned potential PET-MAD ranked its faces and endings, and with D3 chose the arrangement, and but for magnetic metals and some other magnets set the film's thinning and inner displacements and each slab's far face, which DFT holds as they are. r²SCAN+rVV10 in our DFT code (PAW, 480 eV, dipole correction) relaxed up to 6 Å on each side of the interface, and the same atoms of each slab alone, for up to three pairs of endings. The values are those of the pair with the highest work of separation less the cost of its two cuts, which is the potential's less what the bare slabs gain in DFT. Band edges are those of the unstrained bulk crystals in HSE06, plus any spin–orbit shift, lined up by the atoms' potentials in each slab's middle, and followed to the interface along any field there. The spin–orbit shifts of Cd₂GeAs₄ are from r²SCAN in VASP.", "check_against_measurements": {"summary": "The valence offsets were compared with published measurements on 103 pairs, whatever face was measured, and the conduction offsets on 40, many of them derived from measured gaps. They were 0.91 and 0.93 eV off (root mean square). Half of the valence offsets were within 0.38 eV, but 19 missed by over 1 eV, and the worst by 3.9 eV. Sorted afterwards, those with a face that is said to be made neutral by a partly filled plane, or with a warning of a field, did no better than predicting no change, and those with a gap of over 6 eV were about 1.2 eV off. The work and the dipole are unchecked. About a fifth of the library was added after this comparison: most of its magnets, ordered alloys and semimetals, every crystal of over 24 atoms, and those with Pr, Nd or a noble gas.", "properties": {"valence offset": {"bar": "missed, with a mean error in a change of 0.92 eV, against a bar of 0.35 and 1.76 for predicting no change", "least_change_taken_as_resolved": "0.95 eV"}, "conduction offset": {"bar": "missed, with a mean error in a change of 0.70 eV, against a bar of 0.35 and 1.42 for predicting no change", "least_change_taken_as_resolved": "0.95 eV"}}}, "known_limit": "Our DFT code often warns that a k-mesh, which is shifted off Γ, lacks the crystal's symmetry. For 107 bulk crystals with that warning, the HSE06 gaps were within 0.1 eV of VASP's. Its effect on the slabs is untested.", "warnings": ["Only those faces of Cd₂GeAs₄ that have small cells were tried, so it may have one of lower energy.", "Nothing tests how far the two crystals would react in time, or whether this interface could be grown. Other faces, endings or oxygen contents can give very different values."], "caution": "Some of these results are doubtful; see the notes after them.", "substrate": {"formula": "Cd2GeAs4", "space_group": "Pnma", "lattice_lengths_A": [7.23, 7.416, 12.73], "face": "(001)", "cells_in_the_ending": 1, "outer_planes_before_relaxing": "As₂, Cd₂ at 0.6 Å, GeAs at 1.2 Å, As at 1.7 Å", "on_the_relaxed_bare_face": "each element's outermost atom lies at a depth of 0.0 Å for As, 1.2 Å for Cd and 1.3 Å for Ge", "hse06_gap_eV": 0.73, "r2scan_rvv10_gap_without_spin_orbit_coupling_eV": 0.57, "spin_orbit_coupling_included": true, "bare_ionisation_energy_eV": 4.81, "bare_electron_affinity_eV": 4.07}, "film": {"formula": "Ca4P2O", "space_group": "I4/mmm", "lattice_lengths_A": [4.483, 4.483, 15.008], "face": "(001)", "cells_in_the_ending": 1, "outer_planes_before_relaxing": "Ca, P at 0.6 Å, Ca₂O at 2.6 Å", "on_the_relaxed_bare_face": "each element's outermost atom lies at a depth of 0.0 Å for Ca, 0.4 Å for P and 2.4 Å for O", "note": "The lattice lengths are the unstrained crystal's, and the bare levels the strained film's.", "hse06_gap_eV": 2.04, "r2scan_rvv10_gap_without_spin_orbit_coupling_eV": 1.58, "spin_orbit_coupling_included": false, "bare_ionisation_energy_eV": 4.21, "bare_electron_affinity_eV": 2.18}, "fit": "5 cells of Ca₄P₂O(001) on 2 of Cd₂GeAs₄(001), with [120] along [110], in 107.2 Å² and 217 atoms; the film is strained by +4.6% and +2.0% in the plane and −1.4% along its normal", "values": {"valence_offset_eV": -0.66, "conduction_offset_eV": 0.65, "work_of_separation_J_per_m2": 0.67, "shortest_distance_across_A": 2.34, "interface_dipole_eV": -1.25, "alignment": "straddling (type I), with the lower conduction edge in Cd₂GeAs₄ and the higher valence edge in Cd₂GeAs₄"}, "standard_errors": {}, "definitions": {"valence_offset_eV": "The film's valence edge less the substrate's.", "conduction_offset_eV": "The film's conduction edge less the substrate's.", "work_of_separation_J_per_m2": "The energy to part the interface into two relaxed slabs, with the film still strained.", "shortest_distance_across_A": "The shortest distance between an atom of the substrate and one of the film.", "interface_dipole_eV": "How far joining raises the film's levels against the substrate's, from where a common vacuum level puts them."}, "search": ["the learned potential PET-MAD, with D3's dispersion, relaxed 32 placings, and has a work of separation of 0.78 J/m² for this one", "Cd₂GeAs₄ ends, before relaxing and in one cell of its face, in As₂, Cd₂ at 0.6 Å, GeAs at 1.2 Å, As at 1.7 Å", "Ca₄P₂O ends, before relaxing and in one cell of its face, in Ca, P at 0.6 Å, Ca₂O at 2.6 Å"], "other_endings": [], "bonding": "shortest distance across 2.34 Å (P–As, the film's atom first); contacts within 1.17 times their covalent radii and 0.7 Å of both atoms' shortest: P–As 0.9 per nm² at 2.34 Å, P–Cd 1.9 per nm² at 2.63–2.68 Å, Ca–As 8.4 per nm² at 2.88–3.31 Å, Ca–Cd 1.9 per nm² at 3.50–3.53 Å", "structure": {"cell_A": [[7.23, 7.416, 0.0], [-7.23, 7.416, 0.0], [0.0, 0.0, 60.48]], "symbols": "As As Cd Cd Ge As As As As Ge Cd Cd As As As As Cd Cd Ge As As As As Ge Cd Cd As As As As Cd Cd Ge As As As As Ge Cd Cd As As As As Cd Cd Ge As As As As Ge Cd Cd As As As As Cd Cd Ge As As As As Ge Cd Cd As As As As Cd Cd Ge As As As As Ge Cd Cd As As As As Cd Cd Ge As As As As Ge Cd Cd As As As As Cd Cd Ge As As As As Ge Cd Cd As As Ca P Ca Ca O P Ca Ca P Ca Ca O P Ca Ca P Ca Ca O P Ca Ca P Ca Ca O P Ca Ca P Ca Ca O P Ca Ca P Ca Ca O P Ca Ca P Ca Ca O P Ca Ca P Ca Ca O P Ca Ca P Ca Ca O P Ca Ca P Ca Ca O P Ca Ca P Ca Ca O P Ca Ca P Ca Ca O P Ca Ca P Ca Ca O P Ca Ca P Ca Ca O P Ca Ca P Ca Ca O P Ca", "substrate_atoms": 112, "positions_from_the_learned_potential_A": [[0.28, 3.78, 7.48], [0.27, 7.35, 7.48], [2.63, 7.42, 8.62], [2.63, 3.7, 8.63], [-0.47, 9.27, 8.79], [-0.75, 12.98, 8.83], [-2.85, 9.27, 9.36], [2.92, 5.56, 10.53], [0.81, 1.85, 10.91], [0.54, 5.56, 10.94], [-2.92, 7.63, 11.56], [-2.92, 10.92, 11.56], [-0.33, 11.04, 12.13], [-0.33, 7.5, 12.14], [3.29, 3.61, 14.02], [-3.94, 7.51, 14.02], [-6.56, 7.61, 14.59], [0.67, 3.52, 14.59], [4.19, 5.56, 15.19], [-2.79, 9.27, 15.26], [-0.68, 12.98, 15.73], [0.68, 1.85, 16.76], [2.79, 5.56, 17.22], [-4.19, 9.27, 17.3], [6.56, 7.23, 17.9], [-0.67, 11.31, 17.9], [-3.29, 11.22, 18.47], [3.94, 7.32, 18.47], [0.33, 3.81, 20.38], [0.33, 7.32, 20.38], [2.95, 7.23, 20.95], [2.95, 3.9, 20.95], [-0.58, 9.27, 21.56], [-0.83, 12.98, 21.63], [-2.94, 9.27, 22.1], [2.94, 5.56, 23.12], [0.83, 1.85, 23.59], [0.58, 5.56, 23.66], [-2.95, 7.61, 24.26], [-2.95, 10.93, 24.26], [-0.33, 11.03, 24.84], [-0.33, 7.51, 24.84], [3.2, 3.72, 26.62], [-4.07, 7.54, 26.58], [-6.6, 7.44, 27.36], [0.6, 3.72, 27.29], [4.2, 5.53, 27.91], [-2.8, 9.31, 27.67], [-0.68, 12.83, 28.62], [0.72, 2.1, 29.44], [2.78, 5.47, 29.94], [-4.08, 9.27, 29.7], [6.27, 7.62, 30.06], [-0.49, 11.28, 31.04], [-3.27, 11.07, 31.06], [3.88, 7.27, 31.15], [0.28, 11.2, 7.48], [-6.96, 7.35, 7.48], [-4.6, 7.42, 8.62], [2.63, 11.12, 8.63], [-0.47, 1.86, 8.79], [-0.75, 5.56, 8.83], [4.38, 9.27, 9.36], [-4.31, 5.56, 10.53], [0.81, 9.27, 10.91], [0.54, 12.98, 10.94], [4.31, 7.63, 11.56], [-2.92, 3.51, 11.56], [-0.33, 3.62, 12.13], [6.9, 7.5, 12.14], [3.29, 11.03, 14.02], [3.29, 7.51, 14.02], [0.67, 7.61, 14.59], [0.67, 10.93, 14.59], [-3.04, 5.56, 15.19], [4.44, 9.27, 15.26], [-0.68, 5.56, 15.73], [0.68, 9.27, 16.76], [-4.44, 5.56, 17.22], [3.04, 9.27, 17.3], [-0.67, 7.23, 17.9], [-0.67, 3.9, 17.9], [-3.29, 3.81, 18.47], [-3.29, 7.32, 18.47], [0.33, 11.22, 20.38], [-6.91, 7.32, 20.38], [-4.28, 7.23, 20.95], [2.95, 11.31, 20.95], [-0.58, 1.85, 21.56], [-0.83, 5.56, 21.63], [4.29, 9.27, 22.1], [-4.29, 5.56, 23.12], [0.83, 9.27, 23.59], [0.58, 12.98, 23.66], [4.28, 7.61, 24.26], [-2.95, 3.52, 24.26], [-0.33, 3.61, 24.84], [6.91, 7.51, 24.84], [3.19, 11.02, 26.68], [3.32, 7.55, 26.81], [0.69, 7.63, 27.36], [0.6, 10.86, 27.37], [-3.19, 5.61, 27.8], [4.35, 9.4, 28.07], [-0.83, 5.68, 28.45], [0.6, 9.16, 29.73], [-4.57, 5.52, 29.76], [2.99, 9.32, 30.15], [-0.79, 7.08, 30.98], [-1.32, 3.85, 30.27], [-3.25, 3.34, 31.96], [-3.43, 7.34, 30.9], [-2.77, 9.66, 53.0], [-1.33, 6.67, 52.56], [-3.5, 7.42, 50.55], [-0.61, 8.9, 50.54], [-2.77, 9.65, 50.59], [-1.33, 6.68, 48.54], [0.12, 3.71, 47.97], [-1.33, 6.68, 45.69], [-2.77, 9.65, 45.12], [-0.6, 8.91, 43.13], [-3.5, 7.42, 43.13], [-1.33, 6.68, 43.13], [-2.77, 9.65, 41.13], [-1.33, 6.68, 40.57], [-2.77, 9.65, 38.29], [-1.33, 6.68, 37.72], [-3.51, 7.38, 35.81], [-0.56, 8.9, 35.73], [-2.76, 9.6, 35.73], [-1.02, 6.85, 33.65], [1.27, 3.51, 32.42], [1.56, 8.17, 53.0], [3.01, 5.19, 52.56], [0.84, 5.94, 50.55], [3.73, 7.42, 50.54], [1.56, 8.16, 50.59], [3.01, 5.2, 48.54], [-2.77, 9.65, 47.97], [3.01, 5.2, 45.69], [1.57, 8.16, 45.12], [3.73, 7.42, 43.13], [0.84, 5.94, 43.13], [3.01, 5.2, 43.13], [1.57, 8.16, 41.13], [3.01, 5.2, 40.57], [1.57, 8.16, 38.29], [3.01, 5.2, 37.72], [0.83, 5.89, 35.76], [3.71, 7.41, 35.91], [1.58, 8.2, 35.8], [2.99, 5.25, 33.95], [-2.8, 9.29, 33.27], [-4.22, 5.21, 53.0], [4.45, 9.64, 52.56], [2.29, 10.39, 50.55], [-2.05, 4.45, 50.54], [-4.22, 5.2, 50.59], [4.46, 9.65, 48.54], [5.9, 6.68, 47.97], [4.46, 9.65, 45.69], [-4.22, 5.2, 45.12], [-2.05, 4.46, 43.13], [2.29, 10.39, 43.13], [4.46, 9.65, 43.13], [-4.22, 5.2, 41.13], [4.46, 9.65, 40.57], [-4.22, 5.2, 38.29], [4.46, 9.65, 37.72], [2.3, 10.43, 35.68], [-2.02, 4.46, 35.47], [-4.21, 5.2, 35.85], [4.4, 9.41, 33.84], [5.67, 6.61, 33.39], [0.12, 3.72, 53.0], [-5.67, 8.16, 52.56], [-0.6, 1.49, 50.55], [2.29, 2.97, 50.54], [0.12, 3.71, 50.59], [-5.66, 8.16, 48.54], [-4.22, 5.2, 47.97], [-5.66, 8.16, 45.69], [0.12, 3.71, 45.12], [2.29, 2.97, 43.13], [-0.6, 1.49, 43.13], [-5.67, 8.16, 43.13], [0.12, 3.71, 41.13], [-5.67, 8.16, 40.57], [0.12, 3.71, 38.29], [-5.66, 8.16, 37.72], [-0.58, 1.55, 35.71], [2.26, 2.98, 35.77], [0.08, 3.73, 35.98], [-5.68, 8.28, 33.8], [-4.94, 5.69, 32.7], [5.9, 6.69, 53.0], [0.12, 11.12, 52.56], [-2.05, 11.87, 50.55], [0.84, 13.35, 50.54], [5.9, 6.68, 50.59], [0.12, 11.13, 48.54], [1.56, 8.16, 47.97], [0.12, 11.13, 45.69], [5.9, 6.68, 45.12], [0.84, 13.36, 43.13], [-2.05, 11.87, 43.13], [0.12, 11.13, 43.13], [5.9, 6.68, 41.13], [0.12, 11.13, 40.57], [5.9, 6.68, 38.29], [0.12, 11.13, 37.72], [-2.08, 11.84, 35.76], [0.85, 13.41, 35.78], [5.89, 6.68, 35.79], [0.03, 11.39, 33.62], [1.78, 7.87, 33.25]], "relaxed_positions_A": [[0.28, 3.78, 7.48], [0.27, 7.35, 7.48], [2.63, 7.42, 8.62], [2.63, 3.7, 8.63], [-0.47, 9.27, 8.79], [-0.75, 12.98, 8.83], [-2.85, 9.27, 9.36], [2.92, 5.56, 10.53], [0.81, 1.85, 10.91], [0.54, 5.56, 10.94], [-2.92, 7.63, 11.56], [-2.92, 10.92, 11.56], [-0.33, 11.04, 12.13], [-0.33, 7.5, 12.14], [3.29, 3.61, 14.02], [-3.94, 7.51, 14.02], [-6.56, 7.61, 14.59], [0.67, 3.52, 14.59], [4.19, 5.56, 15.19], [-2.79, 9.27, 15.26], [-0.68, 12.98, 15.73], [0.68, 1.85, 16.76], [2.79, 5.56, 17.22], [-4.19, 9.27, 17.3], [6.56, 7.23, 17.9], [-0.67, 11.31, 17.9], [-3.29, 11.22, 18.47], [3.94, 7.32, 18.47], [0.33, 3.81, 20.38], [0.33, 7.32, 20.38], [2.95, 7.23, 20.95], [2.95, 3.9, 20.95], [-0.58, 9.27, 21.56], [-0.83, 12.98, 21.63], [-2.94, 9.27, 22.1], [2.94, 5.56, 23.12], [0.83, 1.85, 23.59], [0.58, 5.56, 23.66], [-2.95, 7.61, 24.26], [-2.95, 10.93, 24.26], [-0.33, 11.03, 24.84], [-0.33, 7.51, 24.84], [3.19, 3.69, 26.64], [-4.07, 7.53, 26.6], [-6.61, 7.49, 27.39], [0.58, 3.67, 27.31], [4.21, 5.52, 27.9], [-2.81, 9.29, 27.7], [-0.68, 12.82, 28.58], [0.72, 2.12, 29.5], [2.83, 5.49, 29.95], [-4.1, 9.28, 29.73], [6.33, 7.58, 30.09], [-0.48, 11.3, 31.07], [-3.27, 11.08, 31.07], [3.93, 7.26, 31.18], [0.28, 11.2, 7.48], [-6.96, 7.35, 7.48], [-4.6, 7.42, 8.62], [2.63, 11.12, 8.63], [-0.47, 1.86, 8.79], [-0.75, 5.56, 8.83], [4.38, 9.27, 9.36], [-4.31, 5.56, 10.53], [0.81, 9.27, 10.91], [0.54, 12.98, 10.94], [4.31, 7.63, 11.56], [-2.92, 3.51, 11.56], [-0.33, 3.62, 12.13], [6.9, 7.5, 12.14], [3.29, 11.03, 14.02], [3.29, 7.51, 14.02], [0.67, 7.61, 14.59], [0.67, 10.93, 14.59], [-3.04, 5.56, 15.19], [4.44, 9.27, 15.26], [-0.68, 5.56, 15.73], [0.68, 9.27, 16.76], [-4.44, 5.56, 17.22], [3.04, 9.27, 17.3], [-0.67, 7.23, 17.9], [-0.67, 3.9, 17.9], [-3.29, 3.81, 18.47], [-3.29, 7.32, 18.47], [0.33, 11.22, 20.38], [-6.91, 7.32, 20.38], [-4.28, 7.23, 20.95], [2.95, 11.31, 20.95], [-0.58, 1.85, 21.56], [-0.83, 5.56, 21.63], [4.29, 9.27, 22.1], [-4.29, 5.56, 23.12], [0.83, 9.27, 23.59], [0.58, 12.98, 23.66], [4.28, 7.61, 24.26], [-2.95, 3.52, 24.26], [-0.33, 3.61, 24.84], [6.91, 7.51, 24.84], [3.23, 11.01, 26.71], [3.31, 7.55, 26.81], [0.67, 7.7, 27.38], [0.63, 10.83, 27.38], [-3.17, 5.62, 27.82], [4.35, 9.36, 28.1], [-0.79, 5.7, 28.43], [0.62, 9.17, 29.78], [-4.52, 5.52, 29.8], [3.02, 9.31, 30.2], [-0.79, 7.07, 31.01], [-1.41, 3.91, 30.25], [-3.23, 3.32, 32.03], [-3.42, 7.35, 30.93], [-2.78, 9.66, 53.04], [-1.33, 6.68, 52.6], [-3.5, 7.42, 50.59], [-0.61, 8.9, 50.58], [-2.78, 9.65, 50.63], [-1.33, 6.68, 48.57], [0.12, 3.72, 48.01], [-1.33, 6.68, 45.73], [-2.77, 9.65, 45.16], [-0.61, 8.91, 43.17], [-3.5, 7.42, 43.17], [-1.33, 6.68, 43.17], [-2.78, 9.65, 41.17], [-1.33, 6.68, 40.61], [-2.78, 9.65, 38.33], [-1.33, 6.68, 37.76], [-3.52, 7.4, 35.86], [-0.56, 8.9, 35.78], [-2.76, 9.6, 35.74], [-1.03, 6.85, 33.67], [1.28, 3.51, 32.45], [1.56, 8.17, 53.04], [3.01, 5.19, 52.6], [0.84, 5.94, 50.59], [3.73, 7.42, 50.58], [1.56, 8.16, 50.63], [3.01, 5.2, 48.57], [-2.78, 9.65, 48.01], [3.01, 5.2, 45.73], [1.56, 8.17, 45.16], [3.73, 7.42, 43.17], [0.84, 5.94, 43.17], [3.01, 5.2, 43.17], [1.56, 8.16, 41.17], [3.01, 5.2, 40.61], [1.56, 8.17, 38.33], [3.01, 5.2, 37.76], [0.84, 5.89, 35.81], [3.71, 7.39, 35.95], [1.58, 8.2, 35.82], [2.99, 5.25, 33.98], [-2.81, 9.32, 33.32], [-4.22, 5.21, 53.04], [4.45, 9.64, 52.6], [2.28, 10.39, 50.59], [-2.06, 4.45, 50.58], [-4.22, 5.2, 50.63], [4.45, 9.65, 48.57], [5.9, 6.68, 48.01], [4.45, 9.65, 45.73], [-4.22, 5.2, 45.16], [-2.05, 4.46, 43.17], [2.28, 10.39, 43.17], [4.45, 9.65, 43.17], [-4.22, 5.2, 41.17], [4.45, 9.65, 40.61], [-4.22, 5.2, 38.33], [4.46, 9.65, 37.76], [2.31, 10.43, 35.72], [-2.02, 4.47, 35.52], [-4.21, 5.21, 35.85], [4.42, 9.39, 33.89], [5.72, 6.64, 33.43], [0.12, 3.72, 53.04], [-5.67, 8.16, 52.6], [-0.61, 1.49, 50.59], [2.28, 2.97, 50.58], [0.11, 3.71, 50.63], [-5.67, 8.16, 48.57], [-4.22, 5.2, 48.01], [-5.67, 8.17, 45.73], [0.12, 3.72, 45.16], [2.28, 2.97, 43.17], [-0.61, 1.49, 43.17], [-5.67, 8.17, 43.17], [0.12, 3.71, 41.17], [-5.67, 8.17, 40.61], [0.12, 3.72, 38.33], [-5.67, 8.17, 37.76], [-0.58, 1.55, 35.78], [2.25, 2.99, 35.81], [0.09, 3.73, 36.02], [-5.7, 8.28, 33.85], [-4.87, 5.71, 32.8], [5.9, 6.69, 53.04], [0.11, 11.13, 52.6], [-2.05, 11.87, 50.59], [0.84, 13.35, 50.58], [5.9, 6.68, 50.63], [0.12, 11.13, 48.57], [1.56, 8.17, 48.01], [0.12, 11.13, 45.73], [5.9, 6.68, 45.16], [0.84, 13.36, 43.17], [-2.05, 11.87, 43.17], [0.12, 11.13, 43.17], [5.9, 6.68, 41.17], [0.12, 11.13, 40.61], [5.9, 6.68, 38.33], [0.12, 11.13, 37.76], [-2.09, 11.85, 35.79], [0.84, 13.4, 35.83], [5.89, 6.69, 35.83], [0.05, 11.4, 33.65], [1.78, 7.86, 33.29]], "largest_force_eV_per_A": 0.038}, "notes_on_the_results": {"warnings": ["The joined cell has rearranged, moving an atom of Ca in Ca₄P₂O by 1.4 Å, and another search could end elsewhere.", "The crystals have begun to react or mix, and the values include that. These atoms have lost at least half of their shortest bonds to their own crystal, and are bonded to the other: 1 Ca of Ca₄P₂O (from O to As).", "The comparison with measurements had no search of the whole zone, and took every spin–orbit shift from r²SCAN, so it doesn't test how the edges of Cd₂GeAs₄ are found here."]}, "run_times": ["structure search with the learned potential PET-MAD and D3 (217 atoms): 466 s on 16 vCPUs (AMD EPYC).", "r²SCAN+rVV10 potentials and edges of a bulk crystal in our DFT code, 2 runs (7 to 28 atoms): 5 to 20 s each on 16 vCPUs (AMD EPYC).", "HSE06 band edges of a bulk crystal in our DFT code (28 atoms): 53 s on 60 vCPUs (AMD EPYC).", "HSE06 band edges of a bulk crystal in our DFT code (7 atoms): 6 s on 16 vCPUs (AMD EPYC).", "r²SCAN+rVV10 relaxation of a slab in our DFT code, 3 runs (105 to 217 atoms): 133 to 1,836 s each on 16 vCPUs (AMD EPYC, Intel Xeon).", "r²SCAN+rVV10 single point of a slab in our DFT code, 3 runs (105 to 217 atoms): 81 to 548 s each on 16 vCPUs (Intel Xeon).", "HSE06 band edges of Cd₂GeAs₄, at listed points and over the zone, in our DFT code (28 atoms): 30 s on 16 vCPUs (AMD EPYC).", "HSE06 band edges of Ca₄P₂O, at listed points and over the zone, in our DFT code (7 atoms): 11 s on 16 vCPUs (AMD EPYC)."]}